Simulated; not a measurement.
{"formula": "Ca2AcSbO6", "space_group": "Pc", "property": "effective masses", "method": {"name": "r²SCAN without spin–orbit coupling or phonons, as the bare bands' conductivity masses, averaged over each edge's carriers at 300 K", "program": "The DFT code and BoltzTraP2 26.3.1"}, "notes": ["A carrier's mass is the harmonic mean over directions.", "The distance to the next band is the least at one k-point, among the states within 0.1 eV of the edge.", "Spin–orbit coupling on its heavy atoms can change the masses markedly.", "Coordinates of k are in the reciprocal axes of the conventional cell.", "The remaining notes are on the crystal's structure and ground state.", "The gap in r²SCAN is typically 20 to 30% too narrow, by our tests."], "caution": "Some of these results are doubtful; see the notes after them.", "values": {"electron_mass_mₑ": 0.47, "electron_masses_by_direction_mₑ": {"along b": 0.45, "at 8° from a": 0.47, "at 8° from the normal to the ab plane": 0.48}, "electron_density_of_states_mass_mₑ": 0.45, "effective_density_of_conduction_states_at_300_K_per_cm3": 7.7e+18, "conduction_bottom_at": "Γ", "distance_to_the_next_conduction_band_eV": 0.48, "hole_mass_mₑ": 5.1, "hole_masses_by_direction_mₑ": {"at 5° from a": 3.7, "along b": 4.6, "at 5° from the normal to the ab plane": 9.4}, "hole_density_of_states_mass_mₑ": 8.8, "effective_density_of_valence_states_at_300_K_per_cm3": 6.6e+20, "valence_top_at": "near k = (0.44, 0, −0.12)", "distance_to_the_next_valence_band_eV": 0.0}, "structure": {"cell": {"a": 5.749, "b": 5.918, "c": 10.029, "beta": 124.78}, "sites": [["Ca", "2a", 0, 0.1963, 0], ["Ca", "2a", 0.2639, 0.2498, 0.7478], ["Ac", "2a", 0.5227, 0.2909, 0.4958], ["Sb", "2a", 0.761, 0.2488, 0.2447], ["O", "2a", 0.0824, 0.2034, 0.4763], ["O", "2a", 0.4211, 0.2842, 0.0164], ["O", "2a", 0.5338, 0.0556, 0.2914], ["O", "2a", 0.6467, 0.4697, 0.8059], ["O", "2a", 0.8946, 0.02, 0.6866], ["O", "2a", 0.9915, 0.4332, 0.1939]], "relaxed_in": "r²SCAN", "starting_structure": "a guess, made by putting other elements into another crystal's structure, and relaxing or resizing it with learned potentials"}, "ground_state": {"method": "r²SCAN", "program": "dft", "energy_above_hull_meV_per_atom": 0, "magnetic_order": "none"}, "notes_on_the_results": {"on_the_method": {"known_error": "We have no test on bands as narrow as its holes', whose masses depend strongly on the functional, and whose real carriers often hop as small polarons, while in our tests the electrons' masses of 12 semiconductors were 8% off HSE06's."}}, "run_times": {"this_property": ["r²SCAN single point with band energies, 6 runs (20 atoms, 36 k-points): from 17 s (bands at 35 k-points) to 64 s (bands at 320 k-points) on 16 vCPUs (AMD EPYC), summing to 4.4 min.", "r²SCAN single point with band energies (20 atoms, 36 k-points, bands at 1 k-point): 31 s on 4 vCPUs (Intel Xeon).", "BoltzTraP2, band interpolation and Boltzmann transport (20 atoms, 8 bands, 597 irreducible k-points): 24 s on 4 vCPUs (Intel Xeon).", "Together these used 74 vCPU-minutes."]}}